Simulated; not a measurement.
{"formula": "ZrVAl6", "space_group": "P4/mmm", "property": "plasma frequency and Fermi velocity", "method": {"name": "r²SCAN", "program": "The DFT code and BoltzTraP2 26.3.1", "known_error": "In our tests on 28 metals, its plasma frequencies missed the measured ones by 13% in the median and were mostly too high, most of all in the magnets Fe and FeSn, at 1.7 and 2.6 times the measured."}, "notes": ["BoltzTraP2 interpolated the bands from 165 irreducible k-points. The sums over the Fermi surface are at 300 K, without spin–orbit coupling. The plasma frequency is Drude's, unscreened. All electrons are taken to have one mean free path λ, which isn't calculated. Correlations that make electrons heavier are left out.", "These are the figures of the magnetic order that is given, and can change much with that order."], "caution": "The crystal's structure or ground state is in some doubt; see the notes after the results.", "structure": {"cell": {"a": 3.848, "c": 8.618}, "sites": [["Zr", "1a", 0, 0, 0], ["V", "1d", 0.5, 0.5, 0.5], ["Al", "1b", 0, 0, 0.5], ["Al", "1c", 0.5, 0.5, 0], ["Al", "4i", 0, 0.5, 0.2629]], "relaxed_in": "r²SCAN", "starting_structure": "a guess, made by putting other elements into a known structure and scaling its cell"}, "values": {"plasma_frequency_eV": 2.76, "rms_fermi_velocity_1e5_m_per_s": 4.28, "resistivity_times_mean_free_path_1e-16_ohm_m2": 29.3, "lowest_plasma_frequency_eV": 2.25, "highest_plasma_frequency_eV": 2.99, "resistivity_times_mean_free_path_along_best_axis_1e-16_ohm_m2": 25.8, "resistivity_times_mean_free_path_along_worst_axis_1e-16_ohm_m2": 39.9, "spin_polarisation_of_current_percent": -7}, "ground_state": {"method": "r²SCAN", "program": "dft", "energy_above_hull_meV_per_atom": 34, "magnetic_order": "ferromagnetic", "kind_of_order_is_decided_in_this_method": false}, "notes_on_the_results": {"notes": ["The plasma frequency is 2.99 eV in the ab plane and 2.25 along c, with a root mean square of 2.76.", "The resistivity times λ is 25.8 × 10⁻¹⁶ Ω m² in the ab plane and 39.9 along c, with a harmonic mean of 29.3.", "The mean plasma frequency is 1.89 eV for the majority spin and 2.02 eV for the minority spin, which add in squares. In these sums the two spins have 0.12 and 0.13 states per eV and atom, with root-mean-square velocities of 4.27 and 4.29 × 10⁵ m/s. With one relaxation time, the current's spin polarisation is 7%, in favour of the minority spin.", "The remaining notes are on the crystal's structure and ground state.", "The magnetic order is undecided, since the lowest states are too close to rank with confidence. DFT often gives a metal weak moments that the real one lacks, so this one's may not be real."]}, "run_times": {"this_property": ["r²SCAN single point with band energies, 3 runs (8 atoms, 648 k-points, spin-polarised): from 7 s (bands at 72 k-points) to 12 s (bands at 320 k-points) on 16 vCPUs (AMD EPYC), summing to 28 s.", "BoltzTraP2, band interpolation and Boltzmann transport, 2 runs (8 atoms): 4 s (8 bands, 72 irreducible k-points) and 4 s (9 bands, 165 irreducible k-points) on 4 vCPUs (AMD EPYC).", "Together these used 8.0 vCPU-minutes."]}}